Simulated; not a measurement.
{"material": "P-3m1 AgScSe₂(0001) on I4₁/a SrWO₄(112)", "family": "junctions of semiconductors and insulators", "design": {"substrate": "SrWO4", "film": "AgScSe2", "fit": 1}, "method": "One abrupt interface between two stoichiometric slabs in vacuum, at 0 K, with the film strained to the substrate. Indices are on the axes of each space group's standard setting. Each crystal was relaxed beforehand in r²SCAN+rVV10 in VASP. The learned potential PET-MAD ranked its faces and endings, and with D3 chose the arrangement, and but for magnetic metals and some other magnets set the film's thinning and inner displacements and each slab's far face, which DFT holds as they are. r²SCAN+rVV10 in our DFT code (PAW, 480 eV, dipole correction) relaxed up to 6 Å on each side of the interface, and the same atoms of each slab alone, for up to three pairs of endings. The values are those of the pair with the highest work of separation less the cost of its two cuts, which is the potential's less what the bare slabs gain in DFT. Band edges are those of the unstrained bulk crystals in HSE06, plus any spin–orbit shift from r²SCAN in VASP, lined up by the atoms' potentials in each slab's middle, and followed to the interface along any field there.", "check_against_measurements": {"summary": "The valence offsets were compared with published measurements on 103 pairs, whatever face was measured, and the conduction offsets on 40, many of them derived from measured gaps. They were 0.91 and 0.93 eV off (root mean square). Half of the valence offsets were within 0.38 eV, but 19 missed by over 1 eV, and the worst by 3.9 eV. Sorted afterwards, those with a face that is said to be made neutral by a partly filled plane, or with a warning of a field, did no better than predicting no change, and those with a gap of over 6 eV were about 1.2 eV off. The work and the dipole are unchecked. About a fifth of the library was added after this comparison: most of its magnets, ordered alloys and semimetals, every crystal of over 24 atoms, and those with Pr, Nd or a noble gas.", "properties": {"valence offset": {"bar": "missed, with a mean error in a change of 0.92 eV, against a bar of 0.35 and 1.76 for predicting no change", "least_change_taken_as_resolved": "0.95 eV"}, "conduction offset": {"bar": "missed, with a mean error in a change of 0.70 eV, against a bar of 0.35 and 1.42 for predicting no change", "least_change_taken_as_resolved": "0.95 eV"}}}, "known_limit": "Our DFT code often warns that a k-mesh, which is shifted off Γ, lacks the crystal's symmetry. For 107 bulk crystals with that warning, the HSE06 gaps were within 0.1 eV of VASP's. Its effect on the slabs is untested.", "warnings": ["Nothing tests how far the two crystals would react in time, or whether this interface could be grown. Other faces, endings or oxygen contents can give very different values."], "caution": "Some of these results are doubtful; see the notes after them.", "substrate": {"formula": "SrWO4", "space_group": "I4_1/a", "lattice_lengths_A": [5.406, 5.406, 11.843], "face": "(112)", "cells_in_the_ending": 1, "outer_planes_before_relaxing": "O, O₂ at 1.0 Å, Sr₂W₂O at 1.7 Å, O at 2.0 Å (the cut goes through a plane of O₂, and leaves it partly filled, with O)", "on_the_relaxed_bare_face": "each element's outermost atom lies at a depth of 0.0 Å for O, 1.7 Å for W and 1.7 Å for Sr", "hse06_gap_eV": 5.95, "r2scan_rvv10_gap_without_spin_orbit_coupling_eV": 4.91, "spin_orbit_coupling_included": true, "bare_ionisation_energy_eV": 8.37, "bare_electron_affinity_eV": 2.42}, "film": {"formula": "AgScSe2", "space_group": "P-3m1", "lattice_lengths_A": [3.885, 3.885, 6.591], "face": "(0001)", "cells_in_the_ending": 2, "outer_planes_before_relaxing": "Ag, Se₂ at 1.8 Å", "on_the_relaxed_bare_face": "each element's outermost atom lies at a depth of 0.0 Å for Ag, 1.3 Å for Se and 2.8 Å for Sc", "note": "The lattice lengths are the unstrained crystal's, and the bare levels the strained film's.", "hse06_gap_eV": 1.35, "r2scan_rvv10_gap_without_spin_orbit_coupling_eV": 0.91, "spin_orbit_coupling_included": true, "bare_ionisation_energy_eV": 4.28, "bare_electron_affinity_eV": 2.93}, "fit": "4 cells of AgScSe₂(0001) on 1 of SrWO₄(112), with [01-10] along [11-1], in 53.9 Å² and 136 atoms; the film is strained by +4.7% and −1.6% in the plane and −1.1% along its normal", "values": {"valence_offset_eV": 4.12, "conduction_offset_eV": -0.48, "work_of_separation_J_per_m2": 0.55, "shortest_distance_across_A": 2.25, "interface_dipole_eV": 0.03, "alignment": "straddling (type I), with the lower conduction edge in AgScSe₂ and the higher valence edge in AgScSe₂"}, "standard_errors": {}, "definitions": {"valence_offset_eV": "The film's valence edge less the substrate's.", "conduction_offset_eV": "The film's conduction edge less the substrate's.", "work_of_separation_J_per_m2": "The energy to part the interface into two relaxed slabs, with the film still strained.", "shortest_distance_across_A": "The shortest distance between an atom of the substrate and one of the film.", "interface_dipole_eV": "How far joining raises the film's levels against the substrate's, from where a common vacuum level puts them."}, "search": ["the learned potential PET-MAD, with D3's dispersion, relaxed 32 placings, and has a work of separation of 0.64 J/m² for this one", "SrWO₄ ends, before relaxing and in one cell of its face, in O, O₂ at 1.0 Å, Sr₂W₂O at 1.7 Å, O at 2.0 Å (the cut goes through a plane of O₂, and leaves it partly filled, with O)", "AgScSe₂(0001) is made neutral by a partly filled outer plane, and ends, before relaxing and in 2 cells of its face, in Ag, Se₂ at 1.8 Å"], "other_endings": [], "bonding": "shortest distance across 2.25 Å (Ag–O, the film's atom first); contacts within 1.17 times their covalent radii and 0.7 Å of both atoms' shortest: Ag–O 3.7 per nm² at 2.25–2.30 Å", "structure": {"cell_A": [[7.048, 0.0, 0.0], [0.0, 7.646, 0.0], [0.0, 0.0, 60.48]], "symbols": "O O O O Sr Sr W W O O O O O O O O Sr Sr W W O O O O O O O O Sr Sr W W O O O O O O O O Sr Sr W W O O O O O O O O Sr Sr W W O O O O O O O O Sr Sr W W O O O O Ag Se Se Sc Sc Se Se Ag Ag Se Se Sc Sc Se Se Ag Ag Se Se Sc Sc Se Se Ag Ag Se Se Sc Sc Se Se Ag Ag Se Se Sc Sc Se Se Ag Ag Se Se Sc Sc Se Se Ag Ag Se Se Sc Sc Se Se Ag Ag Se Se Sc Sc Se Se Ag", "substrate_atoms": 72, "positions_from_the_learned_potential_A": [[0.41, 5.95, 7.32], [4.27, 6.24, 8.19], [2.09, 0.45, 8.4], [4.72, 1.53, 8.63], [0.13, 1.77, 9.11], [3.83, 3.92, 9.07], [0.21, 5.67, 9.0], [3.71, 0.07, 8.99], [6.27, 4.15, 9.14], [1.82, 5.26, 9.69], [6.58, 7.14, 9.82], [2.3, 2.36, 10.47], [3.68, 7.38, 10.76], [6.41, 2.35, 11.41], [4.21, 4.21, 11.53], [6.83, 5.24, 11.98], [2.28, 5.76, 12.19], [5.79, 7.62, 12.22], [2.29, 1.93, 12.2], [5.8, 3.81, 12.23], [1.26, 0.49, 12.43], [3.9, 1.6, 12.9], [1.64, 3.36, 13.06], [4.4, 6.08, 13.69], [5.76, 3.47, 13.98], [1.47, 6.2, 14.61], [6.26, 0.35, 14.76], [1.85, 1.45, 15.2], [4.35, 1.91, 15.44], [0.83, 3.82, 15.44], [4.35, 5.73, 15.44], [0.83, 0.0, 15.44], [3.33, 4.28, 15.68], [5.97, 5.38, 16.12], [3.71, 7.18, 16.27], [6.47, 2.26, 16.9], [0.78, 7.3, 17.19], [3.54, 2.37, 17.82], [1.28, 4.17, 17.97], [3.92, 5.27, 18.41], [6.43, 5.73, 18.65], [2.9, 0.0, 18.65], [6.43, 1.91, 18.65], [2.9, 3.82, 18.65], [5.4, 0.46, 18.89], [0.99, 1.56, 19.33], [5.78, 3.36, 19.48], [1.5, 6.08, 20.11], [2.86, 3.47, 20.4], [5.62, 6.21, 21.07], [3.36, 0.32, 21.22], [5.98, 1.44, 21.7], [1.45, 1.94, 21.83], [4.96, 3.82, 21.83], [1.46, 5.76, 21.86], [4.97, 7.64, 21.91], [0.44, 4.33, 22.17], [3.05, 5.37, 22.58], [0.85, 7.22, 22.69], [3.56, 2.22, 23.33], [4.95, 7.24, 23.66], [0.67, 2.42, 24.25], [5.45, 4.33, 24.31], [1.01, 5.4, 24.95], [3.45, 5.69, 25.06], [0.09, 0.12, 24.99], [3.55, 1.87, 25.08], [7.04, 3.91, 24.99], [2.53, 0.43, 25.42], [5.18, 1.48, 25.7], [2.99, 3.33, 25.88], [6.74, 3.6, 26.69], [2.13, 3.17, 53.16], [6.9, 6.98, 51.87], [3.43, 5.07, 51.86], [2.17, 3.16, 50.28], [5.79, 5.07, 50.4], [1.0, 5.07, 48.79], [4.54, 3.16, 48.88], [2.17, 3.16, 47.09], [5.7, 5.07, 47.09], [6.88, 6.98, 45.35], [3.36, 5.07, 45.35], [2.17, 3.15, 43.83], [5.7, 5.06, 43.83], [0.98, 5.07, 42.31], [4.51, 3.15, 42.31], [2.17, 3.16, 40.57], [5.7, 5.07, 40.57], [6.88, 6.98, 38.83], [3.36, 5.07, 38.83], [2.17, 3.15, 37.31], [5.7, 5.06, 37.31], [0.98, 5.07, 35.79], [4.51, 3.15, 35.79], [2.17, 3.16, 34.05], [5.7, 5.07, 34.05], [6.85, 6.99, 32.36], [3.32, 5.07, 32.3], [2.07, 3.15, 30.76], [5.69, 5.07, 30.86], [0.93, 5.07, 29.37], [4.42, 3.18, 29.41], [5.67, 5.15, 27.89], [2.13, 6.99, 53.16], [6.9, 3.16, 51.87], [3.43, 1.25, 51.86], [2.17, 6.98, 50.28], [5.79, 1.25, 50.4], [1.0, 1.24, 48.79], [4.54, 6.98, 48.88], [2.17, 6.98, 47.09], [5.7, 1.24, 47.09], [6.88, 3.15, 45.35], [3.36, 1.24, 45.35], [2.17, 6.98, 43.83], [5.7, 1.24, 43.83], [0.98, 1.24, 42.31], [4.51, 6.98, 42.31], [2.17, 6.98, 40.57], [5.7, 1.24, 40.57], [6.88, 3.15, 38.83], [3.36, 1.24, 38.83], [2.17, 6.98, 37.31], [5.7, 1.24, 37.31], [0.98, 1.24, 35.79], [4.51, 6.98, 35.79], [2.17, 6.98, 34.05], [5.7, 1.24, 34.05], [6.86, 3.15, 32.37], [3.32, 1.22, 32.27], [2.07, 6.97, 30.75], [5.7, 1.26, 30.81], [0.93, 1.23, 29.27], [4.44, 6.99, 29.19], [5.72, 1.41, 27.91]], "relaxed_positions_A": [[0.41, 5.95, 7.32], [4.27, 6.24, 8.19], [2.09, 0.45, 8.4], [4.72, 1.53, 8.63], [0.13, 1.77, 9.11], [3.83, 3.92, 9.07], [0.21, 5.67, 9.0], [3.71, 0.07, 8.99], [6.27, 4.15, 9.14], [1.82, 5.26, 9.69], [6.58, 7.14, 9.82], [2.3, 2.36, 10.47], [3.68, 7.38, 10.76], [6.41, 2.35, 11.41], [4.21, 4.21, 11.53], [6.83, 5.24, 11.98], [2.28, 5.76, 12.19], [5.79, 7.62, 12.22], [2.29, 1.93, 12.2], [5.8, 3.81, 12.23], [1.26, 0.49, 12.43], [3.9, 1.6, 12.9], [1.64, 3.36, 13.06], [4.4, 6.08, 13.69], [5.76, 3.47, 13.98], [1.47, 6.2, 14.61], [6.26, 0.35, 14.76], [1.85, 1.45, 15.2], [4.35, 1.91, 15.44], [0.83, 3.82, 15.44], [4.35, 5.73, 15.44], [0.83, 0.0, 15.44], [3.33, 4.28, 15.68], [5.97, 5.38, 16.12], [3.71, 7.18, 16.27], [6.47, 2.26, 16.9], [0.78, 7.3, 17.19], [3.54, 2.37, 17.82], [1.28, 4.17, 17.97], [3.92, 5.27, 18.41], [6.43, 5.73, 18.65], [2.9, 0.0, 18.65], [6.43, 1.91, 18.65], [2.9, 3.82, 18.65], [5.4, 0.46, 18.89], [0.99, 1.56, 19.33], [5.78, 3.36, 19.48], [1.5, 6.08, 20.11], [2.86, 3.47, 20.4], [5.61, 6.2, 21.05], [3.34, 0.3, 21.19], [5.97, 1.43, 21.65], [1.44, 1.92, 21.84], [4.95, 3.82, 21.86], [1.45, 5.76, 21.87], [4.95, 7.63, 21.9], [0.43, 4.32, 22.14], [3.05, 5.38, 22.58], [0.82, 7.21, 22.69], [3.57, 2.18, 23.27], [4.93, 7.24, 23.65], [0.65, 2.37, 24.21], [5.43, 4.32, 24.31], [1.01, 5.36, 24.87], [3.44, 5.66, 25.16], [0.09, 0.09, 25.03], [3.55, 1.84, 25.03], [7.04, 3.88, 24.96], [2.54, 0.39, 25.38], [5.19, 1.51, 25.63], [2.94, 3.29, 25.82], [6.79, 3.59, 26.66], [2.16, 3.23, 53.08], [6.93, 7.04, 51.79], [3.45, 5.13, 51.77], [2.19, 3.21, 50.2], [5.82, 5.13, 50.31], [1.03, 5.12, 48.71], [4.57, 3.21, 48.8], [2.2, 3.21, 47.01], [5.72, 5.12, 47.01], [6.91, 7.03, 45.27], [3.39, 5.12, 45.27], [2.2, 3.21, 43.74], [5.72, 5.12, 43.74], [1.01, 5.12, 42.22], [4.53, 3.21, 42.22], [2.2, 3.21, 40.48], [5.72, 5.12, 40.48], [6.91, 7.03, 38.75], [3.39, 5.12, 38.75], [2.2, 3.21, 37.22], [5.72, 5.12, 37.22], [1.01, 5.12, 35.7], [4.53, 3.21, 35.7], [2.2, 3.21, 33.96], [5.72, 5.12, 33.96], [6.9, 7.05, 32.27], [3.37, 5.14, 32.22], [2.16, 3.22, 30.66], [5.74, 5.12, 30.8], [1.02, 5.14, 29.23], [4.47, 3.26, 29.28], [5.77, 5.23, 27.82], [2.16, 7.05, 53.08], [6.93, 3.21, 51.79], [3.45, 1.31, 51.77], [2.19, 7.04, 50.2], [5.82, 1.3, 50.31], [1.03, 1.3, 48.71], [4.57, 7.03, 48.8], [2.2, 7.03, 47.01], [5.72, 1.3, 47.01], [6.91, 3.21, 45.27], [3.39, 1.3, 45.27], [2.2, 7.03, 43.74], [5.72, 1.3, 43.74], [1.01, 1.3, 42.22], [4.53, 7.03, 42.22], [2.2, 7.03, 40.48], [5.72, 1.3, 40.48], [6.91, 3.21, 38.75], [3.39, 1.3, 38.75], [2.2, 7.03, 37.22], [5.72, 1.3, 37.22], [1.01, 1.3, 35.7], [4.53, 7.03, 35.7], [2.2, 7.03, 33.96], [5.72, 1.3, 33.96], [6.92, 3.21, 32.27], [3.38, 1.28, 32.18], [2.11, 7.03, 30.67], [5.75, 1.33, 30.76], [0.99, 1.3, 29.18], [4.49, 7.03, 29.09], [5.76, 1.43, 27.86]], "largest_force_eV_per_A": 0.067}, "notes_on_the_results": {"warnings": ["SrWO₄'s bare levels, and so the dipole, are those of its partly filled plane, and may be far from a real surface's. So may the line-up, where the crystals hardly bond.", "AgScSe₂'s bare levels, and so the dipole, are those of its partly filled plane, and may be far from a real surface's. So may the line-up, where the crystals hardly bond."]}, "run_times": ["structure search with the learned potential PET-MAD and D3 (136 atoms): 325 s on 16 vCPUs (AMD EPYC).", "r²SCAN+rVV10 potentials and edges of a bulk crystal in our DFT code, 2 runs (4 to 12 atoms): 3 to 6 s each on 16 vCPUs (AMD EPYC).", "HSE06 band edges of a bulk crystal in our DFT code, 2 runs (4 to 12 atoms): 14 to 15 s each on 16 vCPUs (AMD EPYC, Intel Xeon).", "r²SCAN+rVV10 relaxation of a slab in our DFT code, 3 runs (64 to 136 atoms): 51 to 329 s each on 16 vCPUs (AMD EPYC, Intel Xeon).", "r²SCAN+rVV10 single point of a slab in our DFT code, 3 runs (64 to 136 atoms): 98 to 285 s each on 16 vCPUs (AMD EPYC, Intel Xeon)."]}